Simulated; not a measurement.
{"series": "O replaced by 2 F (1 for each (1×1) cell), on bare (001) faces of the class: oxide", "what_changes": "the material, and with it the slab's cell and thickness", "about": "These values are gathered from the members' own records, and the series may have further members that aren't given here. A pair of members is compared in the methods that have both. The methods disagree on it if two put it in opposite orders, each by more than any stated margin, and it's otherwise too close to tell if one is within that margin. Signs are counted likewise. A percentage is null where the mean size is within the margin. Agreement between methods doesn't show that they're right.", "quantities": [{"quantity": "the mean energy of O(surface) + 2 HF(g) → 2 F(surface) + H₂O(g), in eV", "methods_and_checks": [{"for": ["a rearranged form of bare anatase TiO₂(001), at 7.0 per nm²"], "about": "r²SCAN+rVV10, on the lowest structures that a search on learned potentials and DFT's relaxations found. A mean or a change counts from the starting surface. RPBE, rev-vdW-DF2 and HSE06 are single points on the r²SCAN+rVV10 structures and lattice, and of those only rev-vdW-DF2 has dispersion. The cell keeps the untreated lattice, so a modified layer can be strained. Energies have no zero-point, thermal or spin–orbit terms, and none is a barrier. These values haven't been checked against measurements. The starting surface is a rearranged form, which a search with nothing added found below the surface as it was first made."}, {"for": ["bare monoclinic WO₃(001), at 1.8 per nm²"], "about": "r²SCAN+rVV10, on the lowest structures that a search on learned potentials and DFT's relaxations found. A mean or a change counts from the starting surface. RPBE, rev-vdW-DF2 and HSE06 are single points on the r²SCAN+rVV10 structures and lattice, and of those only rev-vdW-DF2 has dispersion. The cell keeps the untreated lattice, so a modified layer can be strained. Energies have no zero-point, thermal or spin–orbit terms, and none is a barrier. These values haven't been checked against measurements."}], "members": [{"member": "a rearranged form of bare anatase TiO₂(001), at 7.0 per nm²", "note": "Back bonds broken in the cell, besides those of the atoms that were exchanged: 0. Added atoms that lie beneath a neighbour: 3. Atoms other than H, N, O, S and halogens that lie over 1.2 Å from the starting places that they best match: 2 Ti (up to 2.5 Å). New bonds among the surface's own atoms: 4 Ti–O.", "r²SCAN+rVV10": -1.86, "RPBE": -1.15, "rev-vdW-DF2": -1.57, "HSE06": -1.53}, {"member": "bare monoclinic WO₃(001), at 1.8 per nm²", "note": "The added atoms lie on the surface, and break none of its back bonds.", "r²SCAN+rVV10": -0.95, "RPBE": -0.09, "rev-vdW-DF2": -0.7, "HSE06": -0.47}], "agreement": {"margin": 0.03, "all methods": {"on_each_member's_sign": {"agree": 2, "disagree": 0}, "on_each_pair's_order": {"agree": 1, "disagree": 0}}, "RPBE against r²SCAN+rVV10": {"on_each_member's_sign": {"agree": 2, "disagree": 0}, "on_each_pair's_order": {"agree": 1, "disagree": 0}, "mean_difference": 0.785, "mean_absolute_difference_as_percent_of_the_mean_size": 55.9, "mean_absolute_difference_in_changes_between_members_as_percent_of_their_mean_size": 16.5}, "rev-vdW-DF2 against r²SCAN+rVV10": {"on_each_member's_sign": {"agree": 2, "disagree": 0}, "on_each_pair's_order": {"agree": 1, "disagree": 0}, "mean_difference": 0.27, "mean_absolute_difference_as_percent_of_the_mean_size": 19.2, "mean_absolute_difference_in_changes_between_members_as_percent_of_their_mean_size": 4.4}, "HSE06 against r²SCAN+rVV10": {"on_each_member's_sign": {"agree": 2, "disagree": 0}, "on_each_pair's_order": {"agree": 1, "disagree": 0}, "mean_difference": 0.405, "mean_absolute_difference_as_percent_of_the_mean_size": 28.8, "mean_absolute_difference_in_changes_between_members_as_percent_of_their_mean_size": 16.5}}}, {"quantity": "the rise of the vacuum level over the slab's inside, in eV", "methods_and_checks": [{"for": ["a rearranged form of bare anatase TiO₂(001), at 7.0 per nm²"], "about": "r²SCAN+rVV10, on the lowest structures that a search on learned potentials and DFT's relaxations found. A mean or a change counts from the starting surface. RPBE, rev-vdW-DF2 and HSE06 are single points on the r²SCAN+rVV10 structures and lattice, and of those only rev-vdW-DF2 has dispersion. The cell keeps the untreated lattice, so a modified layer can be strained. Energies have no zero-point, thermal or spin–orbit terms, and none is a barrier. These values haven't been checked against measurements. The starting surface is a rearranged form, which a search with nothing added found below the surface as it was first made. A rebuilt layer's shift of levels depends on the structure that its search ended in, which all the methods share. In 76 such layers a second search moved it by a mean 22% (0.24 eV) in r²SCAN+rVV10, and by up to 2 eV, with a change of sign. It moved 78 plain overlayers' shifts by a mean 4%, and seven of those by 0.05 to 0.5 eV."}, {"for": ["bare monoclinic WO₃(001), at 1.8 per nm²"], "about": "r²SCAN+rVV10, on the lowest structures that a search on learned potentials and DFT's relaxations found. A mean or a change counts from the starting surface. RPBE, rev-vdW-DF2 and HSE06 are single points on the r²SCAN+rVV10 structures and lattice, and of those only rev-vdW-DF2 has dispersion. The cell keeps the untreated lattice, so a modified layer can be strained. Energies have no zero-point, thermal or spin–orbit terms, and none is a barrier. These values haven't been checked against measurements."}], "members": [{"member": "a rearranged form of bare anatase TiO₂(001), at 7.0 per nm²", "r²SCAN+rVV10": 1.83, "RPBE": 1.74, "rev-vdW-DF2": 1.7, "HSE06": 1.99}, {"member": "bare monoclinic WO₃(001), at 1.8 per nm²", "r²SCAN+rVV10": 0.68, "RPBE": 0.65, "rev-vdW-DF2": 0.65, "HSE06": 0.74}], "agreement": {"margin": 0.03, "all methods": {"on_each_member's_sign": {"agree": 2, "disagree": 0}, "on_each_pair's_order": {"agree": 1, "disagree": 0}}, "RPBE against r²SCAN+rVV10": {"on_each_member's_sign": {"agree": 2, "disagree": 0}, "on_each_pair's_order": {"agree": 1, "disagree": 0}, "mean_difference": -0.06, "mean_absolute_difference_as_percent_of_the_mean_size": 4.8, "mean_absolute_difference_in_changes_between_members_as_percent_of_their_mean_size": 5.2}, "rev-vdW-DF2 against r²SCAN+rVV10": {"on_each_member's_sign": {"agree": 2, "disagree": 0}, "on_each_pair's_order": {"agree": 1, "disagree": 0}, "mean_difference": -0.08, "mean_absolute_difference_as_percent_of_the_mean_size": 6.4, "mean_absolute_difference_in_changes_between_members_as_percent_of_their_mean_size": 8.7}, "HSE06 against r²SCAN+rVV10": {"on_each_member's_sign": {"agree": 2, "disagree": 0}, "on_each_pair's_order": {"agree": 1, "disagree": 0}, "mean_difference": 0.11, "mean_absolute_difference_as_percent_of_the_mean_size": 8.8, "mean_absolute_difference_in_changes_between_members_as_percent_of_their_mean_size": 8.7}}}]}